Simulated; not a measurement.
{"series": "Adsorption of the disubstituted silanes, SiH2X2, on a free monolayer of WS₂", "what_changes": "the group X", "about": "These values are gathered from the members' own records, and the series may have further members that aren't given here. A pair of members is compared in the methods that have both. The methods disagree on it if two put it in opposite orders, each by more than any stated margin, and it's otherwise too close to tell if one is within that margin. Signs are counted likewise. A percentage is null where the mean size is within the margin. Agreement between methods doesn't show that they're right.", "quantities": [{"quantity": "adsorption energy, in eV", "methods_and_checks": ["Plane-wave PAW DFT, with one adsorbate in a periodic slab's cell. A learned potential proposed the poses, r²SCAN+rVV10 relaxed the best, and the other functionals took its lowest structure, which they relaxed again on metals and left as it was elsewhere, so another form may be lower in them. Each value is for the lowest structure found in which the adsorbate stays whole, counted from the clean slab and the free adsorbate, and is negative for binding. A member that reacted in every start, or in effect in its lowest structure, is missing. Reactions weren't searched for and no barrier was calculated, so a member with no remark on a lower product may be only metastable too. Members can also differ in their cell, as each one's coverage shows, and unlike surfaces in their slab's thickness and in how fully they're ended."], "members": [{"member": "SiH2Cl2", "note": "0.7 per nm²; no bond to the surface; its class is unchecked against measurements", "r²SCAN+rVV10": -0.32, "rev-vdW-DF2": -0.32, "RPBE-D3": -0.38, "HSE06-D3": -0.55, "ωB97M-V": -0.4}, {"member": "SiH2I2", "note": "0.7 per nm²; no bond to the surface; its class is unchecked against measurements", "r²SCAN+rVV10": -0.42, "rev-vdW-DF2": -0.43, "RPBE-D3": -0.53, "HSE06-D3": -0.82, "ωB97M-V": -0.54}, {"member": "SiH2(NEt2)2", "note": "0.7 per nm²; no bond to the surface; its class is unchecked against measurements", "r²SCAN+rVV10": -0.68, "rev-vdW-DF2": -0.66, "RPBE-D3": -0.79, "HSE06-D3": -1.01, "ωB97M-V": -0.85}, {"member": "SiH2(NHtBu)2", "note": "0.7 per nm²; no bond to the surface; its class is unchecked against measurements", "r²SCAN+rVV10": -0.65, "rev-vdW-DF2": -0.63, "RPBE-D3": -0.75, "HSE06-D3": -0.97, "ωB97M-V": -0.81}], "agreement": {"margin": 0.05, "all methods": {"on_each_member's_sign": {"agree": 4, "disagree": 0}, "on_each_pair's_order": {"agree": 5, "disagree": 0, "too_close_to_tell": 1}}, "rev-vdW-DF2 against r²SCAN+rVV10": {"on_each_member's_sign": {"agree": 4, "disagree": 0}, "on_each_pair's_order": {"agree": 5, "disagree": 0, "too_close_to_tell": 1}, "mean_difference": 0.0075, "mean_absolute_difference_as_percent_of_the_mean_size": 2.4, "mean_absolute_difference_in_changes_between_members_as_percent_of_their_mean_size": 8.4}, "RPBE-D3 against r²SCAN+rVV10": {"on_each_member's_sign": {"agree": 4, "disagree": 0}, "on_each_pair's_order": {"agree": 5, "disagree": 0, "too_close_to_tell": 1}, "mean_difference": -0.095, "mean_absolute_difference_as_percent_of_the_mean_size": 18.4, "mean_absolute_difference_in_changes_between_members_as_percent_of_their_mean_size": 12.2}, "HSE06-D3 against r²SCAN+rVV10": {"on_each_member's_sign": {"agree": 4, "disagree": 0}, "on_each_pair's_order": {"agree": 5, "disagree": 0, "too_close_to_tell": 1}, "mean_difference": -0.32, "mean_absolute_difference_as_percent_of_the_mean_size": 61.8, "mean_absolute_difference_in_changes_between_members_as_percent_of_their_mean_size": 39.7}, "ωB97M-V against r²SCAN+rVV10": {"on_each_member's_sign": {"agree": 4, "disagree": 0}, "on_each_pair's_order": {"agree": 5, "disagree": 0, "too_close_to_tell": 1}, "mean_difference": -0.133, "mean_absolute_difference_as_percent_of_the_mean_size": 25.6, "mean_absolute_difference_in_changes_between_members_as_percent_of_their_mean_size": 23.7}}}]}